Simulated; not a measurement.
{"material": "I4₁md NbP(001) on Cmcm Sr₂Ta₂O₇(010)", "family": "metals on semiconductors and insulators", "design": {"substrate": "Sr2Ta2O7", "film": "NbP", "fit": 1}, "method": "One abrupt interface between two stoichiometric slabs in vacuum, at 0 K, with the film strained to the substrate. The bulk runs that line the slabs up are on that build too, but HSE06's edges are from an earlier one, and keep the places that they have there against the middle of r²SCAN+rVV10's gap. Indices are on the axes of each space group's standard setting. Each crystal was relaxed beforehand in r²SCAN+rVV10 in VASP. The learned potential PET-MAD ranked its faces and endings, and with D3 chose the arrangement, and but for magnetic metals and some other magnets set the film's thinning and inner displacements and each slab's far face, which DFT holds as they are. On earlier builds of our DFT code (PAW, 480 eV, dipole correction), r²SCAN+rVV10 first relaxed up to 6 Å on each side of the interface, and the same atoms of each slab alone, for up to three pairs of endings. The reported pair is the one that then had the highest work of separation less the cost of its two cuts, which is the potential's less what the bare slabs gain in DFT. The (001) of NbP is cut with its metal outermost. Wherever its bare slab's outer plane isn't yet wholly of P, the method starts that slab again with its outer bilayer slid and turned over, so that each Nb lies over an atom of P in the next bilayer, and each P over one of Nb. The film is then joined to the substrate again. PET-MAD, with D3, tries 48 placings of the two relaxed slabs as rigid bodies, and r²SCAN+rVV10 relaxes the best. That cell ends 0.31 J/m² below the first, so it's reported, and its positions from the learned potential are that placing's. In the reported joined cell, NbP's outer plane is wholly of P. The other bare slab is the search's own, and may not be its lowest. Band edges are those of the unstrained bulk crystals in HSE06, plus any spin–orbit shift, lined up by the atoms' potentials in each slab's middle, and followed to the interface along any field there. The spin–orbit shifts of Sr₂Ta₂O₇ are from r²SCAN in VASP.", "check_against_measurements": {"summary": "The barriers were compared with published measurements on 249 pairs, whatever face was measured and with a pair's two barriers related by its measured gap, and were 0.45 eV off for electrons and 0.53 for holes (root mean square), with the largest misses on wide gaps. Their differences between two substrates under one metal beat predicting none, though for electrons only narrowly without the gaps of over 5 eV, but those between two metals on one substrate didn't: they were 0.44 eV off against 0.38, though 70% of those measured at 0.2 eV or more had the right sign. The works were compared with those of 62 pairs, mostly from liquid drops on ceramics or glass and then raised by 28% (the median by which the solid metals' calculated surface energies exceed their liquids' measured surface tensions), and were 0.76 J/m² too high on average, most of all on nitrides, SiC and diamond, and their differences were worse than predicting none (1.04 against 0.54 J/m²). The dipole is unchecked. Where two metals' barriers were calculated to differ by 0.65 eV or more, the measured difference was typically a third of that, so a ranking of metals is the calculation's, and may not hold in real contacts. The 25 electron barriers that were calculated at 0.6 eV or less, with 1.5 eV or more for holes, were 0.5 eV too low on average. About a fifth of the library was added after this comparison: most of its magnets, ordered alloys and semimetals, every crystal of over 24 atoms, and those with Pr, Nd or a noble gas. Eleven electron barriers with those metals, seven of them Cr's, were then 0.77 eV off, or 0.43 without Cr on BN, which was 2.2 eV too low. Three more were stopped unfinished.", "properties": {"electron barrier": {"bar": "missed, with an error in a change of substrate of 0.63 eV, against a bar of 0.40 and 1.31 for predicting no change", "least_change_taken_as_resolved": "0.65 eV"}, "hole barrier": {"bar": "missed, with an error in a change of substrate of 0.80 eV, against a bar of 0.40 and 1.71 for predicting no change", "least_change_taken_as_resolved": "0.8 eV"}}, "failed": {"a barrier's change between two metals on one substrate": "an error of 0.44 eV, against a bar of 0.40 and 0.38 for predicting no change", "work of separation": "an error in a change of 1.04 J/m², against a bar of 0.45 and 0.54 for predicting no change"}}, "known_limit": "Against measurements of liquid metals on crystals with a gap, this method's works of separation did worse than predicting no change. They are those of ideal, clean faces, and can be many times the measured ones, above all on diamond, SiC and nitrides. Our DFT code often warns that a k-mesh, which is shifted off Γ, lacks the crystal's symmetry. For 107 bulk crystals with that warning, the HSE06 gaps were within 0.1 eV of VASP's. Its effect on the slabs is untested.", "warnings": ["Nothing tests how far the two crystals would react in time, or whether this interface could be grown. Other faces, endings or oxygen contents can give very different values."], "caution": "Some of these results are doubtful; see the notes after them.", "substrate": {"formula": "Sr2Ta2O7", "space_group": "Cmcm", "lattice_lengths_A": [3.955, 27.185, 5.689], "face": "(010)", "cells_in_the_ending": 1, "outer_planes_before_relaxing": "SrO₂, TaO at 1.6 Å", "on_the_relaxed_bare_face": "each element's outermost atom lies at a depth of 0.0 Å for O, 0.4 Å for Sr and 1.2 Å for Ta", "hse06_gap_eV": 4.36, "r2scan_rvv10_gap_without_spin_orbit_coupling_eV": 3.44, "spin_orbit_coupling_included": true, "bare_ionisation_energy_eV": 7.52, "bare_electron_affinity_eV": 3.16}, "film": {"formula": "NbP", "space_group": "I4_1md", "lattice_lengths_A": [3.334, 3.334, 11.399], "face": "(001)", "cells_in_the_ending": 1, "outer_planes_before_relaxing": "Nb, P at 0.9 Å, Nb at 2.8 Å", "on_the_relaxed_bare_face": "each element's outermost atom lies at a depth of 0.0 Å for P and 0.8 Å for Nb", "note": "The lattice lengths are the unstrained crystal's, and the bare levels the strained film's.", "bare_work_function_eV": 4.57}, "fit": "6 cells of NbP(001) on 3 of Sr₂Ta₂O₇(010), with [010] along [10-1], in 67.5 Å² and 192 atoms; the film is strained by +4.0% and −2.7% in the plane and −0.4% along its normal", "values": {"electron_barrier_eV": 1.38, "hole_barrier_eV": 2.98, "work_of_separation_J_per_m2": 0.42, "shortest_distance_across_A": 3.05, "interface_dipole_eV": 0.03}, "standard_errors": {}, "definitions": {"electron_barrier_eV": "The substrate's conduction edge less the Fermi level.", "hole_barrier_eV": "The Fermi level less the substrate's valence edge.", "work_of_separation_J_per_m2": "The energy to part the interface into two relaxed slabs, with the film still strained.", "shortest_distance_across_A": "The shortest distance between an atom of the substrate and one of the film.", "interface_dipole_eV": "How far joining raises the film's levels against the substrate's, from where a common vacuum level puts them."}, "search": ["the learned potential PET-MAD, with D3's dispersion, relaxed 32 placings, and has a work of separation of 1.69 J/m² for the first joined cell, against its own bare slabs", "Sr₂Ta₂O₇ ends, before relaxing and in one cell of its face, in SrO₂, TaO at 1.6 Å", "NbP ends, before relaxing and in one cell of its face, in Nb, P at 0.9 Å, Nb at 2.8 Å"], "other_endings": [], "bonding": "shortest distance across 3.05 Å (P–O, the film's atom first); contacts within 1.17 times their covalent radii and 0.7 Å of both atoms' shortest: P–Sr 5.9 per nm² at 3.36–3.52 Å", "structure": {"cell_A": [[3.955, 5.689, 0.0], [-7.91, 5.689, 0.0], [0.0, 0.0, 53.76]], "symbols": "Sr O O Ta O O O Ta Sr O O O O Sr Ta O O O Ta O O Sr Sr O O Ta O O O Ta Sr O O O O Sr Ta O O O Ta O O Sr Sr O O Ta O O O Ta Sr O O O O Sr Ta O O O Ta O O Sr Sr O O Ta O O O Ta Sr O O O O Sr Ta O O O Ta O O Sr Sr O O Ta O O O Ta Sr O O O O Sr Ta O O O Ta O O Sr Sr O O Ta O O O Ta Sr O O O O Sr Ta O O O Ta O O Sr P Nb P Nb P Nb P Nb P Nb P Nb P Nb P Nb P Nb P Nb P Nb P Nb P Nb P Nb P Nb P Nb P Nb P Nb P Nb P Nb P Nb P Nb P Nb P Nb P Nb P Nb P Nb P Nb P Nb P Nb", "substrate_atoms": 132, "positions_from_the_learned_potential_A": [[-3.95, 9.95, 7.56], [-1.98, 8.55, 7.06], [-1.98, 5.66, 7.07], [-1.98, 7.11, 8.17], [-3.95, 7.11, 8.54], [-1.98, 8.51, 9.9], [-1.98, 5.72, 9.9], [-5.93, 4.27, 11.13], [-3.95, 7.11, 11.14], [-3.95, 9.96, 11.34], [-1.98, 8.53, 12.62], [-1.98, 5.69, 12.62], [0.0, 7.11, 13.9], [-3.95, 4.27, 14.07], [-1.98, 7.11, 14.12], [-1.98, 8.58, 15.32], [-5.93, 5.64, 15.32], [-3.95, 4.27, 16.68], [-5.93, 4.27, 16.97], [-1.98, 8.6, 18.24], [-5.93, 5.63, 18.24], [0.0, 7.11, 18.41], [-5.93, 4.27, 20.42], [-3.95, 8.47, 20.59], [-3.95, 5.75, 20.59], [-3.95, 7.11, 21.86], [-1.98, 7.11, 22.15], [0.0, 8.49, 23.51], [-0.0, 5.74, 23.51], [-3.95, 9.96, 24.71], [-1.98, 7.11, 24.76], [-5.93, 4.27, 24.93], [-3.95, 8.53, 26.21], [-3.95, 5.69, 26.21], [-1.98, 7.12, 27.51], [-5.93, 4.27, 27.69], [-3.96, 7.11, 27.7], [-3.96, 8.55, 28.95], [-3.95, 11.33, 28.91], [-1.98, 9.95, 30.29], [-3.95, 9.98, 30.65], [-3.95, 2.88, 31.79], [-3.96, 5.75, 31.75], [-1.98, 7.17, 31.36], [0.0, 4.26, 7.56], [1.98, 2.86, 7.06], [-5.93, 5.66, 7.07], [-5.93, 7.11, 8.17], [0.0, 1.42, 8.54], [-5.94, 8.51, 9.9], [-5.93, 5.72, 9.9], [1.98, 4.27, 11.13], [0.01, 1.42, 11.14], [-0.0, 4.27, 11.34], [1.98, 2.84, 12.62], [-5.93, 5.69, 12.62], [-3.95, 7.11, 13.9], [-3.95, 9.96, 14.07], [-5.93, 7.11, 14.12], [1.98, 2.89, 15.32], [1.98, 5.64, 15.32], [-3.95, 9.96, 16.68], [1.98, 4.27, 16.97], [1.98, 2.91, 18.24], [1.98, 5.63, 18.24], [-3.95, 7.11, 18.41], [1.98, 4.27, 20.42], [-0.0, 2.78, 20.59], [0.0, 0.06, 20.59], [0.0, 1.42, 21.86], [-5.93, 7.11, 22.15], [-3.95, 8.49, 23.51], [-3.95, 5.74, 23.51], [-0.0, 4.27, 24.71], [-5.93, 7.11, 24.76], [1.98, 4.27, 24.93], [0.0, 2.84, 26.21], [0.0, 0.0, 26.21], [-5.93, 7.12, 27.5], [1.98, 4.27, 27.69], [0.0, 1.42, 27.7], [0.0, 2.86, 28.95], [0.0, 5.64, 28.91], [1.98, 4.28, 30.29], [-0.0, 4.3, 30.65], [-3.96, 8.57, 31.8], [0.01, 0.06, 31.74], [-5.93, 7.17, 31.32], [-3.95, 4.26, 7.56], [-1.98, 2.86, 7.06], [1.98, 5.66, 7.07], [1.98, 7.11, 8.17], [0.0, 7.11, 8.54], [-1.98, 2.82, 9.9], [1.98, 5.72, 9.9], [-1.97, 4.27, 11.13], [0.01, 7.11, 11.14], [-3.95, 4.27, 11.34], [-1.98, 2.84, 12.62], [1.98, 5.69, 12.62], [0.0, 1.42, 13.9], [-0.0, 4.27, 14.07], [1.98, 7.11, 14.12], [-1.98, 2.89, 15.32], [-1.98, 5.64, 15.32], [-0.0, 4.27, 16.68], [-1.98, 4.27, 16.97], [-1.98, 2.91, 18.24], [-1.98, 5.63, 18.24], [0.0, 1.42, 18.41], [-1.98, 4.27, 20.42], [0.0, 8.47, 20.59], [-0.0, 5.75, 20.59], [0.0, 7.11, 21.86], [1.98, 7.11, 22.15], [-0.0, 2.8, 23.51], [-0.0, 0.05, 23.51], [-3.95, 4.27, 24.71], [1.98, 7.11, 24.76], [-1.98, 4.27, 24.93], [-3.95, 2.84, 26.21], [-0.0, 5.69, 26.21], [-1.98, 1.42, 27.5], [-1.98, 4.27, 27.69], [0.0, 7.11, 27.7], [-3.95, 2.86, 28.94], [-3.96, 5.64, 28.91], [-1.98, 4.28, 30.28], [-3.95, 4.3, 30.64], [-0.0, 2.88, 31.79], [0.0, 5.75, 31.75], [-1.97, 1.47, 31.33], [-4.72, 8.95, 46.7], [0.88, 2.78, 45.84], [-3.73, 10.37, 43.89], [1.87, 4.2, 42.92], [-2.41, 9.42, 41.05], [-4.72, 8.94, 40.13], [-3.4, 8.0, 38.22], [-5.71, 7.52, 37.35], [-3.07, 5.63, 34.66], [-3.4, 8.0, 35.5], [0.55, 5.15, 46.7], [-1.76, 4.68, 45.84], [1.54, 6.57, 43.89], [-0.77, 6.1, 42.92], [2.86, 5.63, 41.05], [0.56, 5.15, 40.13], [1.87, 4.2, 38.22], [-0.43, 3.73, 37.35], [-5.71, 7.52, 34.66], [1.87, 4.2, 35.5], [-2.08, 7.05, 46.7], [-4.39, 6.58, 45.84], [-1.09, 8.47, 43.89], [-3.4, 8.0, 42.92], [0.23, 7.52, 41.05], [-2.08, 7.05, 40.13], [-0.76, 6.1, 38.22], [-3.07, 5.63, 37.35], [-3.73, 10.37, 34.66], [-5.38, 5.15, 35.5], [-6.7, 6.1, 46.7], [2.86, 5.63, 45.84], [-5.71, 7.52, 43.89], [-0.11, 1.36, 42.92], [-4.39, 6.57, 41.05], [-6.69, 6.1, 40.13], [-5.38, 5.15, 38.22], [-3.73, 10.37, 37.35], [1.54, 6.57, 34.66], [-2.74, 3.26, 35.5], [-1.42, 2.31, 46.7], [0.22, 7.52, 45.84], [-0.44, 3.73, 43.89], [-2.74, 3.25, 42.92], [0.89, 2.78, 41.05], [-1.42, 2.31, 40.13], [-0.1, 1.36, 38.22], [1.55, 6.57, 37.35], [-1.09, 8.47, 34.66], [-0.1, 1.36, 35.5], [-4.06, 4.2, 46.7], [-2.41, 9.42, 45.84], [-3.07, 5.62, 43.89], [-5.38, 5.15, 42.92], [-1.75, 4.68, 41.05], [-4.06, 4.2, 40.13], [-2.74, 3.25, 38.22], [-1.09, 8.47, 37.35], [-0.43, 3.73, 34.66], [-0.76, 6.1, 35.5]], "relaxed_positions_A": [[-3.95, 9.95, 7.56], [-1.98, 8.55, 7.06], [-1.98, 5.66, 7.07], [-1.98, 7.11, 8.17], [-3.95, 7.11, 8.54], [-1.98, 8.51, 9.9], [-1.98, 5.72, 9.9], [-5.93, 4.27, 11.13], [-3.95, 7.11, 11.14], [-3.95, 9.96, 11.34], [-1.98, 8.53, 12.62], [-1.98, 5.69, 12.62], [0.0, 7.11, 13.9], [-3.95, 4.27, 14.07], [-1.98, 7.11, 14.12], [-1.98, 8.58, 15.32], [-5.93, 5.64, 15.32], [-3.95, 4.27, 16.68], [-5.93, 4.27, 16.97], [-1.98, 8.6, 18.24], [-5.93, 5.63, 18.24], [0.0, 7.11, 18.41], [-5.93, 4.27, 20.42], [-3.95, 8.47, 20.59], [-3.95, 5.75, 20.59], [-3.95, 7.11, 21.86], [-1.98, 7.11, 22.15], [0.0, 8.49, 23.51], [0.0, 5.74, 23.51], [-3.95, 9.96, 24.71], [-1.98, 7.11, 24.76], [-5.93, 4.27, 24.93], [-3.95, 8.53, 26.21], [-3.95, 5.69, 26.21], [-1.98, 7.12, 27.52], [-5.93, 4.26, 27.68], [-3.96, 7.11, 27.7], [-4.0, 8.55, 28.95], [-3.94, 11.34, 28.92], [-1.98, 9.91, 30.29], [-3.95, 9.97, 30.64], [-3.9, 2.88, 31.79], [-3.99, 5.74, 31.72], [-1.98, 7.17, 31.67], [0.0, 4.26, 7.56], [1.98, 2.86, 7.06], [-5.93, 5.66, 7.07], [-5.93, 7.11, 8.17], [0.0, 1.42, 8.54], [-5.94, 8.51, 9.9], [-5.93, 5.72, 9.9], [1.98, 4.27, 11.13], [0.01, 1.42, 11.14], [0.0, 4.27, 11.34], [1.98, 2.84, 12.62], [-5.93, 5.69, 12.62], [-3.95, 7.11, 13.9], [-3.95, 9.96, 14.07], [-5.93, 7.11, 14.12], [1.98, 2.89, 15.32], [1.98, 5.64, 15.32], [-3.95, 9.96, 16.68], [1.98, 4.27, 16.97], [1.98, 2.91, 18.24], [1.98, 5.63, 18.24], [-3.95, 7.11, 18.41], [1.98, 4.27, 20.42], [0.0, 2.78, 20.59], [0.0, 0.06, 20.59], [0.0, 1.42, 21.86], [-5.93, 7.11, 22.15], [-3.95, 8.49, 23.51], [-3.95, 5.74, 23.51], [0.0, 4.27, 24.71], [-5.93, 7.11, 24.76], [1.98, 4.27, 24.93], [0.0, 2.84, 26.21], [0.0, 0.0, 26.21], [-5.93, 7.11, 27.49], [1.98, 4.27, 27.69], [0.0, 1.42, 27.7], [0.02, 2.86, 28.94], [0.02, 5.64, 28.91], [1.98, 4.3, 30.31], [-0.01, 4.31, 30.64], [-3.97, 8.58, 31.83], [0.03, 0.05, 31.74], [-5.93, 7.18, 31.25], [-3.95, 4.26, 7.56], [-1.98, 2.86, 7.06], [1.98, 5.66, 7.07], [1.98, 7.11, 8.17], [0.0, 7.11, 8.54], [-1.98, 2.82, 9.9], [1.98, 5.72, 9.9], [-1.97, 4.27, 11.13], [0.01, 7.11, 11.14], [-3.95, 4.27, 11.34], [-1.98, 2.84, 12.62], [1.98, 5.69, 12.62], [0.0, 1.42, 13.9], [0.0, 4.27, 14.07], [1.98, 7.11, 14.12], [-1.98, 2.89, 15.32], [-1.98, 5.64, 15.32], [0.0, 4.27, 16.68], [-1.98, 4.27, 16.97], [-1.98, 2.91, 18.24], [-1.98, 5.63, 18.24], [0.0, 1.42, 18.41], [-1.98, 4.27, 20.42], [0.0, 8.47, 20.59], [0.0, 5.75, 20.59], [0.0, 7.11, 21.86], [1.98, 7.11, 22.15], [0.0, 2.8, 23.51], [0.0, 0.05, 23.51], [-3.95, 4.27, 24.71], [1.98, 7.11, 24.76], [-1.98, 4.27, 24.93], [-3.95, 2.84, 26.21], [0.0, 5.69, 26.21], [-1.97, 1.42, 27.5], [-1.98, 4.27, 27.68], [0.0, 7.11, 27.7], [-3.93, 2.87, 28.93], [-3.99, 5.63, 28.9], [-1.98, 4.28, 30.27], [-3.95, 4.28, 30.62], [-0.01, 2.87, 31.77], [-0.02, 5.73, 31.79], [-1.97, 1.44, 31.34], [-4.72, 8.95, 46.69], [0.88, 2.79, 45.82], [-3.73, 10.37, 43.87], [1.87, 4.21, 42.9], [-2.41, 9.43, 41.04], [-4.72, 8.95, 40.11], [-3.4, 8.0, 38.2], [-5.71, 7.53, 37.32], [-3.07, 5.64, 34.64], [-3.41, 8.01, 35.48], [0.55, 5.16, 46.69], [-1.76, 4.69, 45.82], [1.54, 6.58, 43.87], [-0.77, 6.11, 42.9], [2.86, 5.63, 41.04], [0.56, 5.16, 40.11], [1.87, 4.21, 38.2], [-0.43, 3.74, 37.33], [-5.71, 7.53, 34.62], [1.87, 4.21, 35.47], [-2.08, 7.06, 46.69], [-4.39, 6.58, 45.82], [-1.1, 8.48, 43.87], [-3.4, 8.0, 42.9], [0.22, 7.53, 41.04], [-2.08, 7.05, 40.11], [-0.76, 6.11, 38.2], [-3.07, 5.63, 37.33], [-3.73, 10.38, 34.66], [-5.38, 5.15, 35.47], [-6.7, 6.11, 46.69], [2.86, 5.63, 45.82], [-5.71, 7.53, 43.87], [-0.11, 1.36, 42.9], [-4.39, 6.58, 41.04], [-6.7, 6.11, 40.11], [-5.38, 5.16, 38.2], [-3.73, 10.37, 37.34], [1.55, 6.58, 34.63], [-2.74, 3.27, 35.47], [-1.43, 2.31, 46.69], [0.22, 7.53, 45.82], [-0.44, 3.73, 43.87], [-2.74, 3.26, 42.9], [0.88, 2.79, 41.04], [-1.42, 2.31, 40.11], [-0.1, 1.37, 38.2], [1.55, 6.58, 37.33], [-1.1, 8.47, 34.65], [-0.1, 1.37, 35.49], [-4.06, 4.21, 46.69], [-2.42, 9.43, 45.82], [-3.07, 5.63, 43.87], [-5.38, 5.16, 42.9], [-1.75, 4.68, 41.04], [-4.06, 4.21, 40.11], [-2.74, 3.26, 38.2], [-1.1, 8.48, 37.33], [-0.43, 3.73, 34.66], [-0.76, 6.1, 35.48]], "largest_force_eV_per_A": 0.033}, "notes_on_the_results": {"warnings": ["The joined cell has rearranged, moving an atom of Nb in NbP by 2.0 Å, and another search could end elsewhere.", "Alone, the slab of NbP has rearranged, moving an atom of Nb by 2.0 Å, much as in the joined cell. Its bare levels are that slab's, and the work is measured against it.", "The new slab is one more start, and not a search of the face's reconstructions, and the second joined cell is one more placing. A lower joined cell would have a higher work, and could have another line-up and dipole. The comparison with measurements had each search's own bare slabs and joined cell, so it doesn't test a work that is found this way."]}, "run_times": ["structure search with the learned potential PET-MAD and D3 (192 atoms): 350 s on 16 vCPUs (Intel Xeon).", "r²SCAN+rVV10 potentials and edges of a bulk crystal in our DFT code (22 atoms): 7 s on 16 vCPUs (AMD EPYC).", "HSE06 band edges of a bulk crystal in our DFT code (22 atoms): 16 s on 60 vCPUs (Intel Xeon).", "r²SCAN+rVV10 relaxation of a slab in our DFT code, 3 runs (60 to 192 atoms): 50 to 658 s each on 16 vCPUs (Intel Xeon).", "r²SCAN+rVV10 single point of a slab in our DFT code (192 atoms): 287 s on 60 vCPUs (AMD EPYC).", "r²SCAN+rVV10 single point of a slab in our DFT code, 2 runs (60 to 132 atoms): 61 to 466 s each on 16 vCPUs (Intel Xeon).", "r²SCAN+rVV10 single point of a slab in our DFT code, 3 runs (132 to 192 atoms): 170 to 478 s each on 32 vCPUs (AMD EPYC, Intel Xeon).", "r²SCAN+rVV10 single point of a slab in our DFT code, 2 runs (60 atoms): 43 to 127 s each on 16 vCPUs (AMD EPYC, Intel Xeon).", "potentials and band edges of a bulk crystal in our DFT code, in r²SCAN+rVV10 (22 atoms): 18 s on 16 vCPUs (Intel Xeon).", "r²SCAN+rVV10 relaxation of a slab in our DFT code (60 atoms): 113 s on 8 vCPUs (AMD EPYC).", "search of a film's placings with the learned potential PET-MAD and D3 (192 atoms): 95 s on 16 vCPUs (Intel Xeon).", "r²SCAN+rVV10 relaxation of a slab in our DFT code (192 atoms): 505 s on 16 vCPUs (AMD EPYC).", "HSE06 band edges of Sr₂Ta₂O₇, at listed points and over the zone, in our DFT code (22 atoms): 18 s on 16 vCPUs (AMD EPYC)."]}